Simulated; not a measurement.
{"material": "P4/mmm Sr₂Nb₅O₉(001) on F-43m ZnSe(110)", "family": "metals on semiconductors and insulators", "design": {"substrate": "ZnSe", "film": "Sr2Nb5O9", "fit": 1}, "method": "One abrupt interface between two stoichiometric slabs in vacuum, at 0 K, with the film strained to the substrate. Indices are on the axes of each space group's standard setting. Each crystal was relaxed beforehand in r²SCAN+rVV10 in VASP. The learned potential PET-MAD ranked its faces and endings, and with D3 chose the arrangement, and but for magnetic metals and some other magnets set the film's thinning and inner displacements and each slab's far face, which DFT holds as they are. r²SCAN+rVV10 in our DFT code (PAW, 480 eV, dipole correction) relaxed up to 6 Å on each side of the interface, and the same atoms of each slab alone, for up to three pairs of endings. The values are those of the pair with the highest work of separation less the cost of its two cuts, which is the potential's less what the bare slabs gain in DFT. Band edges are those of the unstrained bulk crystals in HSE06, plus any spin–orbit shift from r²SCAN in VASP, lined up by the atoms' potentials in each slab's middle, and followed to the interface along any field there.", "check_against_measurements": {"summary": "The barriers were compared with published measurements on 249 pairs, whatever face was measured and with a pair's two barriers related by its measured gap, and were 0.45 eV off for electrons and 0.53 for holes (root mean square), with the largest misses on wide gaps. Their differences between two substrates under one metal beat predicting none, though for electrons only narrowly without the gaps of over 5 eV, but those between two metals on one substrate didn't: they were 0.44 eV off against 0.38, though 70% of those measured at 0.2 eV or more had the right sign. The works were compared with those of 62 pairs, mostly from liquid drops on ceramics or glass and then raised by 28% (the median by which the solid metals' calculated surface energies exceed their liquids' measured surface tensions), and were 0.76 J/m² too high on average, most of all on nitrides, SiC and diamond, and their differences were worse than predicting none (1.04 against 0.54 J/m²). The dipole is unchecked. Where two metals' barriers were calculated to differ by 0.65 eV or more, the measured difference was typically a third of that, so a ranking of metals is the calculation's, and may not hold in real contacts. The 25 electron barriers that were calculated at 0.6 eV or less, with 1.5 eV or more for holes, were 0.5 eV too low on average. About a fifth of the library was added after this comparison: most of its magnets, ordered alloys and semimetals, every crystal of over 24 atoms, and those with Pr, Nd or a noble gas. Eleven electron barriers with those metals, seven of them Cr's, were then 0.77 eV off, or 0.43 without Cr on BN, which was 2.2 eV too low. Three more were stopped unfinished.", "properties": {"electron barrier": {"bar": "missed, with an error in a change of substrate of 0.63 eV, against a bar of 0.40 and 1.31 for predicting no change", "least_change_taken_as_resolved": "0.65 eV"}, "hole barrier": {"bar": "missed, with an error in a change of substrate of 0.80 eV, against a bar of 0.40 and 1.71 for predicting no change", "least_change_taken_as_resolved": "0.8 eV"}}, "failed": {"a barrier's change between two metals on one substrate": "an error of 0.44 eV, against a bar of 0.40 and 0.38 for predicting no change", "work of separation": "an error in a change of 1.04 J/m², against a bar of 0.45 and 0.54 for predicting no change"}}, "known_limit": "Against measurements of liquid metals on crystals with a gap, this method's works of separation did worse than predicting no change. They are those of ideal, clean faces, and can be many times the measured ones, above all on diamond, SiC and nitrides. Our DFT code often warns that a k-mesh, which is shifted off Γ, lacks the crystal's symmetry. For 107 bulk crystals with that warning, the HSE06 gaps were within 0.1 eV of VASP's. Its effect on the slabs is untested.", "warnings": ["Nothing tests how far the two crystals would react in time, or whether this interface could be grown. Other faces, endings or oxygen contents can give very different values."], "caution": "Some of these results are doubtful; see the notes after them.", "substrate": {"formula": "ZnSe", "space_group": "F-43m", "lattice_lengths_A": [5.645, 5.645, 5.645], "face": "(110)", "cells_in_the_ending": 1, "outer_planes_before_relaxing": "ZnSe, ZnSe at 2.0 Å", "on_the_relaxed_bare_face": "each element's outermost atom lies at a depth of 0.0 Å for Se and 0.6 Å for Zn", "hse06_gap_eV": 2.34, "r2scan_rvv10_gap_without_spin_orbit_coupling_eV": 1.87, "spin_orbit_coupling_included": true, "bare_ionisation_energy_eV": 6.18, "bare_electron_affinity_eV": 3.83}, "film": {"formula": "Sr2Nb5O9", "space_group": "P4/mmm", "lattice_lengths_A": [4.14, 4.14, 12.001], "face": "(001)", "cells_in_the_ending": 1, "outer_planes_before_relaxing": "SrO, NbO₂ at 2.0 Å", "on_the_relaxed_bare_face": "each element's outermost atom lies at a depth of 0.0 Å for O, 0.3 Å for Sr and 1.9 Å for Nb", "note": "The lattice lengths are the unstrained crystal's, and the bare levels the strained film's.", "bare_work_function_eV": 1.59}, "fit": "4 cells of Sr₂Nb₅O₉(001) on 3 of ZnSe(110), with [110] along [001], in 67.6 Å² and 124 atoms; the film is strained by +2.3% and −3.6% in the plane and +0.6% along its normal", "values": {"electron_barrier_eV": -0.41, "hole_barrier_eV": 2.75, "work_of_separation_J_per_m2": 0.61, "shortest_distance_across_A": 1.98, "interface_dipole_eV": -1.84}, "standard_errors": {"electron_barrier_eV": 0.41, "hole_barrier_eV": 0.41, "interface_dipole_eV": 0.41}, "definitions": {"electron_barrier_eV": "The substrate's conduction edge less the Fermi level.", "hole_barrier_eV": "The Fermi level less the substrate's valence edge.", "work_of_separation_J_per_m2": "The energy to part the interface into two relaxed slabs, with the film still strained.", "shortest_distance_across_A": "The shortest distance between an atom of the substrate and one of the film.", "interface_dipole_eV": "How far joining raises the film's levels against the substrate's, from where a common vacuum level puts them.", "standard_errors": "Rough allowances for tied endings, a field in a slab, charge in r²SCAN's bands or a semimetal's gap on the k-mesh. They aren't statistical, and leave out the method's own error."}, "search": ["the learned potential PET-MAD, with D3's dispersion, relaxed 32 placings of 2 pairs of endings, and has a work of separation of 0.88 J/m² for this one", "ZnSe ends, before relaxing and in one cell of its face, in ZnSe, ZnSe at 2.0 Å", "Sr₂Nb₅O₉ ends, before relaxing and in one cell of its face, in SrO, NbO₂ at 2.0 Å"], "other_endings": ["in the same DFT with Sr₂Nb₅O₉ ending in NbO₂, Nb₂O at 2.1 Å, which ranks 0.06 J/m² behind: electron barrier 0.74 eV, hole barrier 1.60 eV, dipole −1.68 eV and work of separation 0.56 J/m², with a bare work function of 2.90 eV for Sr₂Nb₅O₉ and Nb–Zn nearest across (its joined cell's furthest atom, of Zn, moved 0.64 Å)"], "bonding": "shortest distance across 1.98 Å (O–Zn, the film's atom first); contacts within 1.17 times their covalent radii and 0.7 Å of both atoms' shortest: O–Zn 1.5 per nm² at 1.98 Å, Sr–Se 7.4 per nm² at 3.12–3.51 Å, Sr–Zn 3.0 per nm² at 3.48–3.54 Å", "structure": {"cell_A": [[0.0, 5.645, 0.0], [-11.974, 0.0, 0.0], [0.0, 0.0, 44.8]], "symbols": "Zn Se Zn Se Zn Se Zn Se Zn Se Zn Se Zn Se Zn Se Zn Se Zn Se Zn Se Zn Se Zn Se Zn Se Zn Se Zn Se Zn Se Zn Se Zn Se Zn Se Zn Se Zn Se Zn Se Zn Se Zn Se Zn Se Zn Se Zn Se Zn Se Zn Se O O Nb Nb Nb O Nb O O Sr O Nb O O O Sr O O Nb Nb Nb O Nb O O Sr O Nb O O O Sr O O Nb Nb Nb O Nb O O Sr O Nb O O O Sr O O Nb Nb Nb O Nb O O Sr O Nb O O O Sr", "substrate_atoms": 60, "positions_from_the_learned_potential_A": [[-5.99, 3.24, 7.67], [-3.99, 4.36, 7.04], [-7.98, 5.63, 9.11], [-5.99, 1.41, 9.21], [-5.99, 2.83, 11.21], [-7.98, 4.25, 11.16], [-7.98, 0.0, 13.18], [-5.99, 1.41, 13.18], [-5.99, 2.82, 15.17], [-7.98, 4.23, 15.17], [-7.98, 0.0, 17.17], [-5.99, 1.41, 17.17], [-5.99, 2.82, 19.17], [-7.98, 4.23, 19.17], [-7.95, 0.02, 21.08], [-5.96, 1.42, 21.21], [-5.89, 2.78, 23.21], [-7.92, 4.19, 23.08], [-7.97, 0.44, 24.45], [-5.98, 1.45, 25.33], [-2.0, 3.24, 7.67], [-0.0, 4.36, 7.04], [-3.99, 5.63, 9.11], [-2.0, 1.41, 9.21], [-1.99, 2.83, 11.21], [-3.99, 4.25, 11.16], [-3.99, 0.0, 13.18], [-2.0, 1.41, 13.18], [-2.0, 2.82, 15.17], [-3.99, 4.23, 15.17], [-3.99, 0.0, 17.17], [-2.0, 1.41, 17.17], [-2.0, 2.82, 19.17], [-3.99, 4.23, 19.17], [-4.0, 5.59, 21.19], [-2.03, 1.41, 21.2], [-2.09, 2.8, 23.17], [-4.0, 4.28, 23.37], [-3.98, 0.0, 25.44], [-2.0, 1.48, 25.26], [-9.98, 3.24, 7.67], [-7.99, 4.36, 7.04], [-11.97, 5.63, 9.11], [-9.98, 1.41, 9.21], [-9.98, 2.83, 11.21], [-11.97, 4.25, 11.16], [0.0, 0.0, 13.18], [-9.98, 1.41, 13.18], [-9.98, 2.82, 15.17], [0.0, 4.23, 15.17], [0.0, 0.0, 17.17], [-9.98, 1.41, 17.17], [-9.98, 2.82, 19.17], [0.0, 4.23, 19.17], [-0.03, 0.03, 21.07], [-9.98, 1.4, 21.16], [-9.98, 2.91, 23.03], [-0.06, 4.2, 23.07], [-0.01, 0.43, 24.46], [-9.98, 1.55, 25.07], [-11.56, 1.43, 37.76], [-2.58, 1.43, 37.76], [-1.08, 2.84, 37.65], [-11.55, 1.42, 35.69], [-2.58, 1.42, 35.7], [-1.08, 0.01, 35.56], [-1.08, 2.83, 33.64], [-11.56, 1.42, 33.5], [-2.58, 1.42, 33.5], [-1.01, 0.0, 31.74], [-1.19, 2.71, 31.55], [-1.11, 2.82, 29.6], [-11.65, 1.33, 29.54], [-2.65, 1.45, 29.34], [-0.8, 3.18, 27.76], [-1.12, 5.6, 27.84], [-5.57, 1.43, 37.76], [-8.57, 1.43, 37.76], [-7.07, 2.84, 37.65], [-5.57, 1.42, 35.69], [-8.57, 1.42, 35.7], [-7.07, 0.01, 35.56], [-7.07, 2.83, 33.64], [-5.57, 1.42, 33.5], [-8.57, 1.42, 33.5], [-7.07, 0.01, 31.74], [-6.92, 2.72, 31.53], [-7.09, 2.83, 29.56], [-5.62, 1.37, 29.24], [-8.64, 1.44, 29.62], [-7.54, 3.15, 27.75], [-7.36, 5.61, 27.84], [-2.58, 4.25, 37.76], [-5.57, 4.25, 37.76], [-4.07, 0.02, 37.65], [-2.57, 4.24, 35.69], [-5.58, 4.25, 35.7], [-4.08, 2.84, 35.56], [-4.08, 0.01, 33.64], [-2.58, 4.25, 33.5], [-5.58, 4.25, 33.5], [-4.07, 2.83, 31.74], [-4.17, 0.12, 31.42], [-4.11, 5.63, 29.49], [-2.58, 4.28, 29.66], [-5.55, 4.2, 29.49], [-3.87, 5.3, 27.41], [-4.05, 2.83, 27.68], [-8.57, 4.25, 37.76], [-11.56, 4.25, 37.76], [-10.06, 0.02, 37.65], [-8.56, 4.24, 35.69], [-11.56, 4.25, 35.7], [-10.06, 2.84, 35.56], [-10.06, 0.01, 33.64], [-8.57, 4.25, 33.5], [-11.56, 4.25, 33.5], [-10.03, 2.83, 31.73], [-10.14, 0.19, 31.62], [-10.09, 5.63, 29.69], [-8.54, 4.31, 29.97], [-11.5, 4.17, 29.91], [-9.98, 5.35, 27.8], [-10.13, 2.88, 27.86]], "relaxed_positions_A": [[-5.99, 3.24, 7.67], [-3.99, 4.36, 7.04], [-7.98, 5.63, 9.11], [-5.99, 1.41, 9.21], [-5.99, 2.83, 11.21], [-7.98, 4.25, 11.16], [-7.98, 0.0, 13.18], [-5.99, 1.41, 13.18], [-5.99, 2.82, 15.17], [-7.98, 4.23, 15.17], [-7.98, 0.0, 17.17], [-5.99, 1.41, 17.17], [-5.99, 2.82, 19.17], [-7.98, 4.23, 19.17], [-7.95, 0.03, 21.1], [-5.95, 1.43, 21.19], [-5.88, 2.78, 23.23], [-7.92, 4.2, 23.08], [-7.96, 0.45, 24.48], [-5.97, 1.48, 25.32], [-2.0, 3.24, 7.67], [-0.0, 4.36, 7.04], [-3.99, 5.63, 9.11], [-2.0, 1.41, 9.21], [-1.99, 2.83, 11.21], [-3.99, 4.25, 11.16], [-3.99, 0.0, 13.18], [-2.0, 1.41, 13.18], [-2.0, 2.82, 15.17], [-3.99, 4.23, 15.17], [-3.99, 0.0, 17.17], [-2.0, 1.41, 17.17], [-2.0, 2.82, 19.17], [-3.99, 4.23, 19.17], [-4.0, 5.59, 21.23], [-2.03, 1.42, 21.18], [-2.1, 2.8, 23.19], [-3.99, 4.3, 23.37], [-3.98, 0.03, 25.51], [-2.01, 1.5, 25.26], [-9.98, 3.24, 7.67], [-7.99, 4.36, 7.04], [-11.97, 5.63, 9.11], [-9.98, 1.41, 9.21], [-9.98, 2.83, 11.21], [-11.97, 4.25, 11.16], [0.0, 0.0, 13.18], [-9.98, 1.41, 13.18], [-9.98, 2.82, 15.17], [0.0, 4.23, 15.17], [0.0, 0.0, 17.17], [-9.98, 1.41, 17.17], [-9.98, 2.82, 19.17], [0.0, 4.23, 19.17], [-0.03, 0.03, 21.1], [-9.97, 1.41, 21.14], [-9.98, 2.9, 23.07], [-0.05, 4.2, 23.07], [-0.01, 0.4, 24.55], [-9.97, 1.55, 25.09], [-11.56, 1.43, 37.78], [-2.58, 1.43, 37.78], [-1.08, 2.84, 37.67], [-11.56, 1.42, 35.71], [-2.58, 1.43, 35.72], [-1.09, 0.01, 35.58], [-1.09, 2.84, 33.66], [-11.56, 1.42, 33.52], [-2.58, 1.43, 33.52], [-1.03, -0.0, 31.79], [-1.16, 2.73, 31.58], [-1.11, 2.82, 29.62], [-11.63, 1.35, 29.57], [-2.63, 1.45, 29.38], [-0.8, 3.16, 27.77], [-1.09, 5.59, 27.89], [-5.58, 1.43, 37.78], [-8.57, 1.43, 37.78], [-7.07, 2.84, 37.67], [-5.57, 1.42, 35.71], [-8.57, 1.43, 35.72], [-7.07, 0.01, 35.58], [-7.07, 2.84, 33.66], [-5.58, 1.42, 33.52], [-8.57, 1.43, 33.52], [-7.11, 0.01, 31.79], [-6.94, 2.74, 31.55], [-7.1, 2.83, 29.58], [-5.63, 1.37, 29.27], [-8.63, 1.45, 29.64], [-7.53, 3.13, 27.76], [-7.36, 5.6, 27.87], [-2.58, 4.25, 37.78], [-5.58, 4.25, 37.78], [-4.08, 0.02, 37.67], [-2.58, 4.24, 35.71], [-5.58, 4.25, 35.72], [-4.08, 2.84, 35.58], [-4.08, 0.01, 33.66], [-2.58, 4.25, 33.52], [-5.58, 4.25, 33.52], [-4.08, 2.84, 31.8], [-4.15, 0.1, 31.46], [-4.11, 5.63, 29.54], [-2.59, 4.26, 29.67], [-5.56, 4.21, 29.51], [-3.88, 5.33, 27.45], [-4.06, 2.85, 27.76], [-8.57, 4.25, 37.78], [-11.56, 4.25, 37.78], [-10.06, 0.02, 37.67], [-8.56, 4.24, 35.71], [-11.56, 4.25, 35.72], [-10.07, 2.84, 35.58], [-10.07, 0.01, 33.66], [-8.57, 4.25, 33.52], [-11.56, 4.25, 33.52], [-10.05, 2.84, 31.77], [-10.11, 0.16, 31.64], [-10.1, 5.63, 29.7], [-8.55, 4.3, 29.95], [-11.52, 4.21, 29.9], [-9.99, 5.39, 27.8], [-10.13, 2.89, 27.9]], "largest_force_eV_per_A": 0.068}, "notes_on_the_results": {"warnings": ["The Fermi level has reached r²SCAN's own conduction band, whose carriers hold it back, so the barriers are less sure. The edges are read just behind the relaxed atoms.", "A negative barrier's size isn't reliable, since the edges were corrected after the charge had settled, and the k-mesh misses the band's extremum. It means that there is little or no barrier, and that the other is about the gap."]}, "run_times": ["structure search with the learned potential PET-MAD and D3 (124 atoms): 259 s on 16 vCPUs (Intel Xeon).", "r²SCAN+rVV10 potentials and edges of a bulk crystal in our DFT code (2 atoms): 5 s on 16 vCPUs (Intel Xeon).", "HSE06 band edges of a bulk crystal in our DFT code (2 atoms): 6 s on 16 vCPUs (AMD EPYC).", "r²SCAN+rVV10 relaxation of a slab in our DFT code, 4 runs (60 to 124 atoms): 82 to 845 s each on 16 vCPUs (Intel Xeon).", "r²SCAN+rVV10 single point of a slab in our DFT code, 2 runs (60 to 124 atoms): 249 to 415 s each on 16 vCPUs (Intel Xeon).", "r²SCAN+rVV10 relaxation of a slab in our DFT code (64 atoms): 330 s on 16 vCPUs (Intel Xeon).", "r²SCAN+rVV10 single point of a slab in our DFT code, 3 runs (64 to 124 atoms): 233 to 8,603 s each on 16 vCPUs (Intel Xeon)."]}